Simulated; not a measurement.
{"reaction": "WH2Br3 + AlH3 → WH3Br2 + AlH2Br", "what": "Exchange of ligands in the gas: Br on W changes places with H on the Al of AlH3.", "about": "One reaction of two uncharged molecules in the gas. The first is a precursor for atomic layer or chemical vapour deposition, a fragment of one or the product of its earlier exchanges, and the other a co-reactant, etchant, by-product or radical that it may meet. Such reactions run where doses overlap, and are only analogues of those on a surface. The reaction was listed by rule, so the same pair may react faster in another way, and its molecules may never have been made. Each is taken as a monomer, though some, such as BH3 and many of Al's, dimerise. Formulas show which atoms are joined, and no multiple bonds.", "method": {"program": "PySCF 2.15.1, in Gaussian basis sets with density fitting. Elements beyond Kr have scalar-relativistic core potentials, and lighter ones no relativity.", "search": "The learned potential OrbMol-v2 searched each molecule's shapes, conformers and spins. It sought the path from random guesses with the bonds half made, and by drawing the free molecules together, and followed each saddle down on both sides. Isomers of one complex are taken to interconvert freely.", "structures": "The lowest few forms of each molecule and the lowest path's saddles were relaxed in ωB97X-D3(BJ), in def2-TZVP with def2-SVP on C and H. So were that path's intermediates, and the reactants' complex and the deepest one where the potential binds them by over 34 kJ/mol, in one whole spin. That functional also gave the harmonic vibrations (by finite differences), the dipoles, the Mayer bond orders and the Hirshfeld charges, whose free atoms are spherical, spin-restricted Hartree–Fock ones.", "energies": "Single points on those structures in def2-TZVPD, with no counterpoise correction. ωB97M-V is the main method, and each molecule has the spin that is lowest in it. Open shells are unrestricted, and so is a singlet saddle, pair's complex or molecule with a partly filled d shell, where ωB97X-D3(BJ) finds that lower. Those states were tested for stability only in that functional, from which the others start. The d⁰ molecules of Cr, Ru and Os were tested too, unless a doubt says otherwise, but are taken as open shells only where all four functionals prefer that by 8 kJ/mol or more, since exact exchange favours it. Other singlet molecules are restricted and untested. r²SCAN has no exact exchange, and usually puts barriers too low. Spin–orbit coupling is left out, but for the levels of free O, OH and halogen atoms, which are from separate first-order PBE0 runs in our DFT code.", "CCSD(T)": "On restricted Hartree–Fock orbitals with a frozen core, in def2-TZVPP, plus MP2's change on going to def2-QZVPP. It isn't extrapolated to a complete basis. Transition metals' outer s and p shells, and the d shells of Ga to Br and In to I, are correlated in these valence bases with no counterpoise correction, which overbinds their saddles and complexes (by up to 26 kJ/mol, or 39%, in a few tests in MP2).", "thermal_terms": "Ideal gases at 1 bar, of rigid rotors with unscaled harmonic vibrations, each in one conformer. The entropy of modes under about 100 cm⁻¹ is damped by Grimme's formula. All the methods share these terms.", "rates": "Transition-state theory from the free reactants over each saddle, with Eckart's tunnelling. That is in series with their meeting, as hard spheres 5 Å across, and with the products' parting, by detailed balance with such a meeting (or for a single product, with its falling apart at kT/h). They're forward rates, in the limit of high pressure, with any complex in a steady state. An error of 10 kJ/mol changes one eightfold at 300 °C. The shared entropies' error can be tenfold too, and isn't in the spread."}, "known_errors": ["Against measurements on small molecules, ωB97M-V missed three of our five marks. Its reaction enthalpies are off by 7 kJ/mol on average (8%) in 27 cases with no transition metal, which passed, and by 20 (24%) in 14 with one, which missed. Its 16 rates of abstraction are off threefold on average, which passed. Its 12 other rates are off twentyfold, and their changes between like cases by 106%, which missed. The worst are its only two of transition metals: Ti(NMe2)4 with NH3 is ten million times too slow, for no known reason, and Fe(CO)4 with H2, which changes spin, 20,000 times too fast. Its 20 activation energies are off by 7 kJ/mol (42%), which missed. In that order CCSD(T), which lacks that Ti case, is off by 6%, 16%, elevenfold, eightfold and 21%. Four more cases have no calculated rate. Nearly all the rates are of silanes and germanes, and none is of Mo, W, Ru, Rh or Ir, nor of an exchange between centres, a silylation, an addition to an oxo or a transfer of O.", "In 47 random cases with a rate, most of them small, a separate search from other random starts gave one over ten times higher in 1 (2%), by 300,000 times, and over ten times lower in 2.", "DFT refines only the potential's lowest saddle for a stage, unless that fails. "], "molecules": {"WH2Br3": {"spin": "doublet", "reacting_bonds": ["W–Br 2.41 Å, order 1.13"], "charges_e": ["W +0.35"], "dipole_D": 0.55, "symmetry_number": 1}, "AlH3": {"spin": "singlet", "reacting_bonds": ["Al–H 1.59 Å, order 0.95"], "charges_e": ["Al +0.49"], "dipole_D": 0.0, "symmetry_number": 6}, "WH3Br2": {"spin": "doublet", "reacting_bonds": ["W–H 1.68 Å, order 0.96"], "charges_e": ["W +0.35"], "dipole_D": 0.26, "symmetry_number": 2}, "AlH2Br": {"spin": "singlet", "reacting_bonds": ["Al–Br 2.25 Å, order 1.18"], "charges_e": ["Al +0.49"], "dipole_D": 1.27, "symmetry_number": 2}}, "reaction_enthalpy_at_298_K_kJ_mol": {"ωB97M-V": -50.1, "PW6B95-D3(BJ)": -40.8, "PBE0-D3(BJ)": -43.1, "r²SCAN-D4": -43.7, "CCSD(T)": -44.2, "range": "9.3 kJ/mol, 21% of their mean size", "signs": "agree"}, "of_which_zero_point_kJ_mol": 5.4, "reaction_entropy_at_298_K_J_mol_K": 11.0, "ωB97M-V_reaction_free_energy_at_1_bar_kJ_mol": {"100 °C": -54.8, "200 °C": -56.7, "300 °C": -58.8, "400 °C": -60.9}, "paths": [{"whole_spin": "doublet", "tries": 64, "path": "The lowest found. A lower one may exist.", "stages": [{"saddle_between": "the reactants' complex and the products' complex, by descents in DFT", "imaginary_mode_cm-1": "170i", "enthalpy_over_the_free_reactants_at_298_K_kJ_mol": {"ωB97M-V": -101.8, "PW6B95-D3(BJ)": -113.1, "PBE0-D3(BJ)": -113.3, "r²SCAN-D4": -110.8, "CCSD(T)": -108.1, "range": "11.5 kJ/mol, 11% of their mean size", "signs": "agree"}, "of_which_zero_point_kJ_mol": 16.2, "entropy_at_298_K_J_mol_K": -172.7, "parting": ["W–Br 2.47 Å, order 0.93", "Al–H 1.71 Å, order 0.43"], "forming": ["W–H 1.84 Å, order 0.49", "Al–Br 2.86 Å, order 0.24"], "other_bonds_between_the_two": ["W–Al 2.76 Å, order 0.43", "H–Al 1.92 Å, order 0.23"], "charge_on_the_first_reactants_atoms_e": 0.0, "spin_on_them": 0.98, "structure_Å": "W 0.00 0.00 0.00; Br -0.16 1.31 -2.00; Br -0.29 -2.26 -0.75; Br -1.54 1.30 1.42; H 1.61 -0.45 0.07; H 1.13 1.00 0.82; Al 0.87 0.32 2.60; H 0.24 -0.91 1.59; H 2.44 0.53 2.71; H -0.01 0.31 3.90"}], "lowest_complexes_found": [{"what": "the products' complex", "enthalpy_over_the_free_reactants_at_298_K_kJ_mol": {"ωB97M-V": -190.9, "PW6B95-D3(BJ)": -189.3, "PBE0-D3(BJ)": -188.6, "r²SCAN-D4": -180.0, "range": "10.9 kJ/mol, 6% of their mean size", "signs": "agree"}, "entropy_at_298_K_J_mol_K": -169.6, "parting": ["W–Br 2.76 Å, order 0.38", "Al–H 3.42 Å, order 0.00"], "forming": ["W–H 1.68 Å, order 0.90", "Al–Br 2.32 Å, order 0.93"], "other_bonds_between_the_two": ["W–Al 2.71 Å, order 0.31", "W–H 1.84 Å, order 0.47", "Br–Al 2.32 Å, order 0.93"], "charge_on_the_first_reactants_atoms_e": -0.13, "spin_on_them": 0.96}, {"what": "the reactants' complex", "enthalpy_over_the_free_reactants_at_298_K_kJ_mol": {"ωB97M-V": -115.5, "PW6B95-D3(BJ)": -127.9, "PBE0-D3(BJ)": -126.7, "r²SCAN-D4": -124.9, "range": "12.4 kJ/mol, 10% of their mean size", "signs": "agree"}, "entropy_at_298_K_J_mol_K": -163.7, "parting": ["W–Br 2.40 Å, order 1.20", "Al–H 1.78 Å, order 0.36"], "forming": ["W–H 1.79 Å, order 0.57", "Al–Br 3.47 Å, order 0.00"], "other_bonds_between_the_two": ["W–Al 2.67 Å, order 0.52", "H–Al 1.78 Å, order 0.36"], "charge_on_the_first_reactants_atoms_e": -0.02, "spin_on_them": 0.97}]}], "rates": {"°C": [100, 200, 300, 400], "log10_rate_constant_cm3_per_molecule_and_s": {"ωB97M-V": [-9.4, -9.3, -9.3, -9.3], "PW6B95-D3(BJ)": [-9.4, -9.3, -9.3, -9.3], "PBE0-D3(BJ)": [-9.4, -9.3, -9.3, -9.3], "r²SCAN-D4": [-9.4, -9.3, -9.3, -9.3], "CCSD(T)": [-9.4, -9.3, -9.3, -9.3], "range": [0.0, 0.0, 0.0, 0.0]}, "ωB97M-V_log10_chance_per_collision": [0.0, 0.0, 0.0, 0.0], "ωB97M-V_limited_at_300_°C_by": "the reactants' meeting, so this is only a ceiling, and the need to line up can make the real rate far lower", "ωB97M-V_tunnelling_factor_at_the_highest_saddle": [1.0, 1.0, 1.0, 1.0]}, "doubts": ["An open 5d shell has strong spin–orbit coupling, which is left out, and can move these energies by tens of kJ/mol.", "Some of these results are doubtful; see the notes after them."], "notes_on_the_results": {"doubts": ["Its highest saddle lies below the free reactants in electronic energy, where transition-state theory overstates the rate.", "At 100 °C and 1 bar a complex's free energy in ωB97M-V is 73 kJ/mol under both the free reactants' and the products'. So once collisions have cooled it the pair can be held there, and the products may come far more slowly than this rate, which counts only free reactants."]}, "run_times": ["search over shapes, conformers and spins, with the learned potential OrbMol-v2, 4 runs (4 to 6 atoms): 13 to 17 s each on 4 vCPUs (AMD EPYC, Intel Xeon).", "ωB97X-D3(BJ) relaxations and vibrations, and single points in four functionals, in PySCF, 4 runs (6 atoms): 493 to 2,818 s each on 16 vCPUs (AMD EPYC).", "search for forms with the ligands in other places, with the learned potential OrbMol-v2, 2 runs (6 atoms): 22 to 25 s each on 4 vCPUs (AMD EPYC).", "ωB97X-D3(BJ) relaxations and vibrations, and single points in four functionals, in PySCF, 2 runs (4 atoms): 15 to 61 s each on 4 vCPUs (AMD EPYC).", "search for a reaction's path, with the learned potential OrbMol-v2 (10 atoms): 228 s on 16 vCPUs (AMD EPYC).", "ωB97X-D3(BJ) single points along a path, and a saddle search from its top, in PySCF (10 atoms): 6,785 s on 8 vCPUs (AMD EPYC).", "ωB97X-D3(BJ) relaxation of a complex, its vibrations, and single points in four functionals, in PySCF, 2 runs (10 atoms): 1,351 to 2,410 s each on 8 vCPUs (AMD EPYC).", "CCSD(T) in a triple-zeta basis, and MP2 in that and a quadruple-zeta one, in PySCF (10 atoms): 8,606 s on 32 vCPUs (AMD EPYC).", "CCSD(T) in a triple-zeta basis, and MP2 in that and a quadruple-zeta one, in PySCF, 2 runs (6 atoms): 1,275 to 3,387 s each on 16 vCPUs (AMD EPYC).", "CCSD(T) in a triple-zeta basis, and MP2 in that and a quadruple-zeta one, in PySCF, 2 runs (4 atoms): 7 to 25 s each on 4 vCPUs (AMD EPYC)."]}